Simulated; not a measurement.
{"series": "On δ-ZnCl₂(100), one Zn atom takes 1 of a neutral base", "what_changes": "the ligand", "about": "These values are gathered from the members' own records, and the series may have further members that aren't given here. A pair of members is compared in the methods that have both. The methods disagree on it if two put it in opposite orders, each by more than any stated margin, and it's otherwise too close to tell if one is within that margin. Signs are counted likewise. A percentage is null where the mean size is within the margin. Agreement between methods doesn't show that they're right.", "quantities": [{"quantity": "the energy to take up the last ligand, in eV", "methods_and_checks": ["A model of a step in thermal atomic layer etching. Materials and reagents are varied systematically, so this pair needn't be a known or workable etch. Each value is the energy of its equation's right side less the left, so a large positive one is a very unfavourable step. What isn't in square brackets is a gas. Each gas is the one written molecule, though some would condense or form dimers, as those of Al and Ga do strongly. Plane-wave PAW DFT, with no zero-point terms. Learned potentials proposed the structures, r²SCAN+rVV10 converged them, and any other method is a single point on those. RPBE has no dispersion term, so can put a state that dispersion binds, as it does a large adsorbed molecule, far too high. This sort of step hasn't been checked against measurements on surfaces. With two or more ligands on the atom, one search alone can miss a far lower form. "], "members": [{"member": "CH₃CN", "note": "[surface] + CH₃CN → [Zn with 1 CH₃CN].", "r²SCAN+rVV10": -0.49, "HSE06-D3(BJ)": -0.46, "rev-vdW-DF2": -0.41, "RPBE": 0.08, "ωB97M-V": -0.48}, {"member": "CO", "note": "One of its states wasn't found as a sound minimum, though it may have one."}, {"member": "NMe₃", "note": "[surface] + NMe₃ → [Zn with 1 NMe₃]. NMe₃ is trimethylamine.", "r²SCAN+rVV10": -0.93, "HSE06-D3(BJ)": -0.86, "rev-vdW-DF2": -0.82, "RPBE": 0.0, "ωB97M-V": -0.98}, {"member": "N₂H₄", "note": "[surface] + N₂H₄ → [Zn with 1 N₂H₄].", "r²SCAN+rVV10": -0.93, "HSE06-D3(BJ)": -0.82, "rev-vdW-DF2": -0.81, "RPBE": -0.28, "ωB97M-V": -0.87}, {"member": "PEt₃", "note": "[surface] + PEt₃ → [Zn with 1 PEt₃]. PEt₃ is triethylphosphine.", "r²SCAN+rVV10": -1.29, "HSE06-D3(BJ)": -1.35, "rev-vdW-DF2": -1.17, "RPBE": -0.13, "ωB97M-V": -1.29}, {"member": "PMe₃", "note": "[surface] + PMe₃ → [Zn with 1 PMe₃]. PMe₃ is trimethylphosphine.", "r²SCAN+rVV10": -1.11, "HSE06-D3(BJ)": -1.15, "rev-vdW-DF2": -1.0, "RPBE": -0.26, "ωB97M-V": -1.06}, {"member": "SMe₂", "note": "[surface] + SMe₂ → [Zn with 1 SMe₂]. SMe₂ is dimethyl sulfide.", "r²SCAN+rVV10": -0.74, "HSE06-D3(BJ)": -0.74, "rev-vdW-DF2": -0.66, "RPBE": 0.04, "ωB97M-V": -0.72}, {"member": "THF", "note": "[surface] + THF → [Zn with 1 THF]. THF is tetrahydrofuran.", "r²SCAN+rVV10": -0.71, "HSE06-D3(BJ)": -0.64, "rev-vdW-DF2": -0.59, "RPBE": 0.18, "ωB97M-V": -0.76}, {"member": "TMEDA", "note": "[surface] + TMEDA → [Zn with 1 TMEDA]. TMEDA is tetramethylethylenediamine.", "r²SCAN+rVV10": -1.1, "HSE06-D3(BJ)": -1.01, "rev-vdW-DF2": -0.94, "RPBE": 0.4, "ωB97M-V": -1.19}, {"member": "en", "note": "[surface] + en → [Zn with 1 en]. en is ethylenediamine.", "r²SCAN+rVV10": -1.43, "HSE06-D3(BJ)": -1.31, "rev-vdW-DF2": -1.24, "RPBE": -0.4, "ωB97M-V": -1.39}, {"member": "py", "note": "[surface] + pyridine → [Zn with 1 py]. py is pyridine.", "r²SCAN+rVV10": -0.87, "HSE06-D3(BJ)": -0.86, "rev-vdW-DF2": -0.79, "RPBE": -0.09, "ωB97M-V": -0.9}], "agreement": {"margin": 0.03, "all methods but RPBE": {"on_each_member's_sign": {"agree": 10, "disagree": 0}, "on_each_pair's_order": {"agree": 39, "disagree": 4, "too_close_to_tell": 2}}, "all methods": {"on_each_member's_sign": {"agree": 5, "disagree": 4, "too_close_to_tell": 1}, "on_each_pair's_order": {"agree": 29, "disagree": 15, "too_close_to_tell": 1}}, "HSE06-D3(BJ) against r²SCAN+rVV10": {"on_each_member's_sign": {"agree": 10, "disagree": 0}, "on_each_pair's_order": {"agree": 39, "disagree": 2, "too_close_to_tell": 4}, "mean_difference": 0.04, "mean_absolute_difference_as_percent_of_the_mean_size": 6.2, "mean_absolute_difference_in_changes_between_members_as_percent_of_their_mean_size": 22.2}, "rev-vdW-DF2 against r²SCAN+rVV10": {"on_each_member's_sign": {"agree": 10, "disagree": 0}, "on_each_pair's_order": {"agree": 40, "disagree": 0, "too_close_to_tell": 5}, "mean_difference": 0.117, "mean_absolute_difference_as_percent_of_the_mean_size": 12.2, "mean_absolute_difference_in_changes_between_members_as_percent_of_their_mean_size": 11.9}, "ωB97M-V against r²SCAN+rVV10": {"on_each_member's_sign": {"agree": 10, "disagree": 0}, "on_each_pair's_order": {"agree": 41, "disagree": 0, "too_close_to_tell": 4}, "mean_difference": -0.004, "mean_absolute_difference_as_percent_of_the_mean_size": 4.2, "mean_absolute_difference_in_changes_between_members_as_percent_of_their_mean_size": 17.7}, "RPBE against r²SCAN+rVV10": {"on_each_member's_sign": {"agree": 5, "disagree": 4, "too_close_to_tell": 1}, "on_each_pair's_order": {"agree": 31, "disagree": 10, "too_close_to_tell": 4}, "mean_difference": 0.914, "mean_absolute_difference_as_percent_of_the_mean_size": 95.2, "mean_absolute_difference_in_changes_between_members_as_percent_of_their_mean_size": 90.8}}}, {"quantity": "the energy for the atom to leave with its ligands, in eV", "methods_and_checks": ["A model of a step in thermal atomic layer etching. Materials and reagents are varied systematically, so this pair needn't be a known or workable etch. Each value is the energy of its equation's right side less the left, so a large positive one is a very unfavourable step. What isn't in square brackets is a gas. Each gas is the one written molecule, though some would condense or form dimers, as those of Al and Ga do strongly. Plane-wave PAW DFT, with no zero-point terms. Learned potentials proposed the structures, r²SCAN+rVV10 converged them, and any other method is a single point on those. RPBE has no dispersion term, so can put a state that dispersion binds, as it does a large adsorbed molecule, far too high. This sort of step hasn't been checked against measurements on surfaces. With two or more ligands on the atom, one search alone can miss a far lower form. "], "members": [{"member": "CH₃CN", "note": "[Zn with 1 CH₃CN] → [vacancy] + ZnCl₂(CH₃CN). In r²SCAN+rVV10 the vacancy can heal by 0.8 eV.", "r²SCAN+rVV10": 2.39, "HSE06-D3(BJ)": 2.45, "rev-vdW-DF2": 2.09, "RPBE": 0.74, "ωB97M-V": 2.38}, {"member": "CO", "note": "One of its states wasn't found as a sound minimum, though it may have one."}, {"member": "NMe₃", "note": "[Zn with 1 NMe₃] → [vacancy] + ZnCl₂(NMe₃). In r²SCAN+rVV10 the vacancy can heal by 0.8 eV.", "r²SCAN+rVV10": 2.34, "HSE06-D3(BJ)": 2.41, "rev-vdW-DF2": 2.06, "RPBE": 0.59, "ωB97M-V": 2.38}, {"member": "N₂H₄", "note": "[Zn with 1 N₂H₄] → [vacancy] + ZnCl₂(N₂H₄). In r²SCAN+rVV10 the vacancy can heal by 0.8 eV.", "r²SCAN+rVV10": 2.42, "HSE06-D3(BJ)": 2.43, "rev-vdW-DF2": 2.11, "RPBE": 0.79, "ωB97M-V": 2.37}, {"member": "PEt₃", "note": "[Zn with 1 PEt₃] → [vacancy] + ZnCl₂(PEt₃). In r²SCAN+rVV10 the vacancy can heal by 0.8 eV.", "r²SCAN+rVV10": 2.57, "HSE06-D3(BJ)": 2.69, "rev-vdW-DF2": 2.3, "RPBE": 0.51, "ωB97M-V": 2.64}, {"member": "PMe₃", "note": "[Zn with 1 PMe₃] → [vacancy] + ZnCl₂(PMe₃). In r²SCAN+rVV10 the vacancy can heal by 0.8 eV.", "r²SCAN+rVV10": 2.52, "HSE06-D3(BJ)": 2.63, "rev-vdW-DF2": 2.25, "RPBE": 0.7, "ωB97M-V": 2.55}, {"member": "SMe₂", "note": "[Zn with 1 SMe₂] → [vacancy] + ZnCl₂(SMe₂). In r²SCAN+rVV10 the vacancy can heal by 0.8 eV.", "r²SCAN+rVV10": 2.44, "HSE06-D3(BJ)": 2.53, "rev-vdW-DF2": 2.15, "RPBE": 0.68, "ωB97M-V": 2.46}, {"member": "THF", "note": "[Zn with 1 THF] → [vacancy] + ZnCl₂(THF). In r²SCAN+rVV10 the vacancy can heal by 0.8 eV.", "r²SCAN+rVV10": 2.44, "HSE06-D3(BJ)": 2.48, "rev-vdW-DF2": 2.12, "RPBE": 0.63, "ωB97M-V": 2.45}, {"member": "TMEDA", "note": "[Zn with 1 TMEDA] → [vacancy] + ZnCl₂(TMEDA). In r²SCAN+rVV10 the vacancy can heal by 0.8 eV.", "r²SCAN+rVV10": 1.7, "HSE06-D3(BJ)": 1.78, "rev-vdW-DF2": 1.48, "RPBE": -0.25, "ωB97M-V": 1.77}, {"member": "en", "note": "[Zn with 1 en] → [vacancy] + ZnCl₂(en). In r²SCAN+rVV10 the vacancy can heal by 0.8 eV.", "r²SCAN+rVV10": 2.21, "HSE06-D3(BJ)": 2.23, "rev-vdW-DF2": 1.92, "RPBE": 0.48, "ωB97M-V": 2.2}, {"member": "py", "note": "[Zn with 1 py] → [vacancy] + ZnCl₂(py). In r²SCAN+rVV10 the vacancy can heal by 0.8 eV.", "r²SCAN+rVV10": 2.25, "HSE06-D3(BJ)": 2.33, "rev-vdW-DF2": 1.98, "RPBE": 0.54, "ωB97M-V": 2.27}], "agreement": {"margin": 0.03, "all methods but RPBE": {"on_each_member's_sign": {"agree": 10, "disagree": 0}, "on_each_pair's_order": {"agree": 38, "disagree": 0, "too_close_to_tell": 7}}, "all methods": {"on_each_member's_sign": {"agree": 9, "disagree": 1}, "on_each_pair's_order": {"agree": 26, "disagree": 12, "too_close_to_tell": 7}}, "HSE06-D3(BJ) against r²SCAN+rVV10": {"on_each_member's_sign": {"agree": 10, "disagree": 0}, "on_each_pair's_order": {"agree": 39, "disagree": 0, "too_close_to_tell": 6}, "mean_difference": 0.068, "mean_absolute_difference_as_percent_of_the_mean_size": 2.9, "mean_absolute_difference_in_changes_between_members_as_percent_of_their_mean_size": 17.2}, "rev-vdW-DF2 against r²SCAN+rVV10": {"on_each_member's_sign": {"agree": 10, "disagree": 0}, "on_each_pair's_order": {"agree": 39, "disagree": 0, "too_close_to_tell": 6}, "mean_difference": -0.282, "mean_absolute_difference_as_percent_of_the_mean_size": 12.1, "mean_absolute_difference_in_changes_between_members_as_percent_of_their_mean_size": 12.4}, "ωB97M-V against r²SCAN+rVV10": {"on_each_member's_sign": {"agree": 10, "disagree": 0}, "on_each_pair's_order": {"agree": 39, "disagree": 0, "too_close_to_tell": 6}, "mean_difference": 0.019, "mean_absolute_difference_as_percent_of_the_mean_size": 1.4, "mean_absolute_difference_in_changes_between_members_as_percent_of_their_mean_size": 17.3}, "RPBE against r²SCAN+rVV10": {"on_each_member's_sign": {"agree": 9, "disagree": 1}, "on_each_pair's_order": {"agree": 28, "disagree": 10, "too_close_to_tell": 7}, "mean_difference": -1.79, "mean_absolute_difference_as_percent_of_the_mean_size": 76.8, "mean_absolute_difference_in_changes_between_members_as_percent_of_their_mean_size": 60.0}}}, {"quantity": "the energy of the whole removal from this site, in eV", "methods_and_checks": ["A model of a step in thermal atomic layer etching. Materials and reagents are varied systematically, so this pair needn't be a known or workable etch. Each value is the energy of its equation's right side less the left, so a large positive one is a very unfavourable step. What isn't in square brackets is a gas. Each gas is the one written molecule, though some would condense or form dimers, as those of Al and Ga do strongly. Plane-wave PAW DFT, with no zero-point terms. Learned potentials proposed the structures, r²SCAN+rVV10 converged them, and any other method is a single point on those. RPBE has no dispersion term, so can put a state that dispersion binds, as it does a large adsorbed molecule, far too high. This sort of step hasn't been checked against measurements on surfaces. With two or more ligands on the atom, one search alone can miss a far lower form. "], "members": [{"member": "CH₃CN", "note": "[surface] + CH₃CN → [vacancy] + ZnCl₂(CH₃CN). In r²SCAN+rVV10 the vacancy can heal by 0.8 eV.", "r²SCAN+rVV10": 1.9, "HSE06-D3(BJ)": 1.98, "rev-vdW-DF2": 1.69, "RPBE": 0.82, "ωB97M-V": 1.89}, {"member": "CO", "note": "[surface] + CO → [vacancy] + ZnCl₂(CO). In r²SCAN+rVV10 the vacancy can heal by 0.8 eV.", "r²SCAN+rVV10": 2.36, "HSE06-D3(BJ)": 2.43, "rev-vdW-DF2": 2.09, "RPBE": 1.16, "ωB97M-V": 2.37}, {"member": "NMe₃", "note": "[surface] + NMe₃ → [vacancy] + ZnCl₂(NMe₃). In r²SCAN+rVV10 the vacancy can heal by 0.8 eV.", "r²SCAN+rVV10": 1.42, "HSE06-D3(BJ)": 1.54, "rev-vdW-DF2": 1.25, "RPBE": 0.59, "ωB97M-V": 1.4}, {"member": "N₂H₄", "note": "[surface] + N₂H₄ → [vacancy] + ZnCl₂(N₂H₄). In r²SCAN+rVV10 the vacancy can heal by 0.8 eV.", "r²SCAN+rVV10": 1.49, "HSE06-D3(BJ)": 1.6, "rev-vdW-DF2": 1.3, "RPBE": 0.51, "ωB97M-V": 1.51}, {"member": "PEt₃", "note": "[surface] + PEt₃ → [vacancy] + ZnCl₂(PEt₃). In r²SCAN+rVV10 the vacancy can heal by 0.8 eV.", "r²SCAN+rVV10": 1.28, "HSE06-D3(BJ)": 1.34, "rev-vdW-DF2": 1.13, "RPBE": 0.38, "ωB97M-V": 1.36}, {"member": "PMe₃", "note": "[surface] + PMe₃ → [vacancy] + ZnCl₂(PMe₃). In r²SCAN+rVV10 the vacancy can heal by 0.8 eV.", "r²SCAN+rVV10": 1.41, "HSE06-D3(BJ)": 1.48, "rev-vdW-DF2": 1.25, "RPBE": 0.44, "ωB97M-V": 1.49}, {"member": "SMe₂", "note": "[surface] + SMe₂ → [vacancy] + ZnCl₂(SMe₂). In r²SCAN+rVV10 the vacancy can heal by 0.8 eV.", "r²SCAN+rVV10": 1.7, "HSE06-D3(BJ)": 1.79, "rev-vdW-DF2": 1.49, "RPBE": 0.72, "ωB97M-V": 1.74}, {"member": "THF", "note": "[surface] + THF → [vacancy] + ZnCl₂(THF). In r²SCAN+rVV10 the vacancy can heal by 0.8 eV.", "r²SCAN+rVV10": 1.72, "HSE06-D3(BJ)": 1.83, "rev-vdW-DF2": 1.53, "RPBE": 0.81, "ωB97M-V": 1.69}, {"member": "TMEDA", "note": "[surface] + TMEDA → [vacancy] + ZnCl₂(TMEDA). In r²SCAN+rVV10 the vacancy can heal by 0.8 eV.", "r²SCAN+rVV10": 0.6, "HSE06-D3(BJ)": 0.77, "rev-vdW-DF2": 0.54, "RPBE": 0.15, "ωB97M-V": 0.58}, {"member": "en", "note": "[surface] + en → [vacancy] + ZnCl₂(en). In r²SCAN+rVV10 the vacancy can heal by 0.8 eV.", "r²SCAN+rVV10": 0.78, "HSE06-D3(BJ)": 0.92, "rev-vdW-DF2": 0.69, "RPBE": 0.08, "ωB97M-V": 0.8}, {"member": "py", "note": "[surface] + pyridine → [vacancy] + ZnCl₂(py). In r²SCAN+rVV10 the vacancy can heal by 0.8 eV.", "r²SCAN+rVV10": 1.38, "HSE06-D3(BJ)": 1.47, "rev-vdW-DF2": 1.19, "RPBE": 0.45, "ωB97M-V": 1.37}], "agreement": {"margin": 0.03, "all methods but RPBE": {"on_each_member's_sign": {"agree": 11, "disagree": 0}, "on_each_pair's_order": {"agree": 49, "disagree": 2, "too_close_to_tell": 4}}, "all methods": {"on_each_member's_sign": {"agree": 11, "disagree": 0}, "on_each_pair's_order": {"agree": 46, "disagree": 4, "too_close_to_tell": 5}}, "HSE06-D3(BJ) against r²SCAN+rVV10": {"on_each_member's_sign": {"agree": 11, "disagree": 0}, "on_each_pair's_order": {"agree": 52, "disagree": 0, "too_close_to_tell": 3}, "mean_difference": 0.101, "mean_absolute_difference_as_percent_of_the_mean_size": 6.9, "mean_absolute_difference_in_changes_between_members_as_percent_of_their_mean_size": 6.9}, "rev-vdW-DF2 against r²SCAN+rVV10": {"on_each_member's_sign": {"agree": 11, "disagree": 0}, "on_each_pair's_order": {"agree": 52, "disagree": 0, "too_close_to_tell": 3}, "mean_difference": -0.172, "mean_absolute_difference_as_percent_of_the_mean_size": 11.8, "mean_absolute_difference_in_changes_between_members_as_percent_of_their_mean_size": 11.7}, "ωB97M-V against r²SCAN+rVV10": {"on_each_member's_sign": {"agree": 11, "disagree": 0}, "on_each_pair's_order": {"agree": 49, "disagree": 0, "too_close_to_tell": 6}, "mean_difference": 0.0145, "mean_absolute_difference_as_percent_of_the_mean_size": 2.1, "mean_absolute_difference_in_changes_between_members_as_percent_of_their_mean_size": 8.0}, "RPBE against r²SCAN+rVV10": {"on_each_member's_sign": {"agree": 11, "disagree": 0}, "on_each_pair's_order": {"agree": 49, "disagree": 2, "too_close_to_tell": 4}, "mean_difference": -0.903, "mean_absolute_difference_as_percent_of_the_mean_size": 61.9, "mean_absolute_difference_in_changes_between_members_as_percent_of_their_mean_size": 38.8}}}, {"quantity": "the energy of the whole removal from the bulk crystal, in eV", "methods_and_checks": ["A model of a step in thermal atomic layer etching. Materials and reagents are varied systematically, so this pair needn't be a known or workable etch. Each value is the energy of its equation's right side less the left, so a large positive one is a very unfavourable step. What isn't in square brackets is a gas. Each gas is the one written molecule, though some would condense or form dimers, as those of Al and Ga do strongly. Plane-wave PAW DFT, with no zero-point terms. Learned potentials proposed the structures, r²SCAN+rVV10 converged them, and any other method is a single point on those. RPBE has no dispersion term, so can put a state that dispersion binds, as it does a large adsorbed molecule, far too high. This sort of step hasn't been checked against measurements on surfaces. With two or more ligands on the atom, one search alone can miss a far lower form. "], "members": [{"member": "CH₃CN", "note": "[Zn's share of the crystal] + CH₃CN → ZnCl₂(CH₃CN).", "r²SCAN+rVV10": 0.93, "HSE06-D3(BJ)": 0.98, "rev-vdW-DF2": 0.77, "RPBE": 0.09, "ωB97M-V": 0.94}, {"member": "CO", "note": "[Zn's share of the crystal] + CO → ZnCl₂(CO).", "r²SCAN+rVV10": 1.39, "HSE06-D3(BJ)": 1.43, "rev-vdW-DF2": 1.18, "RPBE": 0.43, "ωB97M-V": 1.42}, {"member": "NMe₃", "note": "[Zn's share of the crystal] + NMe₃ → ZnCl₂(NMe₃).", "r²SCAN+rVV10": 0.45, "HSE06-D3(BJ)": 0.54, "rev-vdW-DF2": 0.33, "RPBE": -0.14, "ωB97M-V": 0.45}, {"member": "N₂H₄", "note": "[Zn's share of the crystal] + N₂H₄ → ZnCl₂(N₂H₄).", "r²SCAN+rVV10": 0.52, "HSE06-D3(BJ)": 0.6, "rev-vdW-DF2": 0.39, "RPBE": -0.22, "ωB97M-V": 0.55}, {"member": "PEt₃", "note": "[Zn's share of the crystal] + PEt₃ → ZnCl₂(PEt₃).", "r²SCAN+rVV10": 0.31, "HSE06-D3(BJ)": 0.34, "rev-vdW-DF2": 0.21, "RPBE": -0.35, "ωB97M-V": 0.4}, {"member": "PMe₃", "note": "[Zn's share of the crystal] + PMe₃ → ZnCl₂(PMe₃).", "r²SCAN+rVV10": 0.44, "HSE06-D3(BJ)": 0.48, "rev-vdW-DF2": 0.33, "RPBE": -0.29, "ωB97M-V": 0.54}, {"member": "SMe₂", "note": "[Zn's share of the crystal] + SMe₂ → ZnCl₂(SMe₂).", "r²SCAN+rVV10": 0.73, "HSE06-D3(BJ)": 0.79, "rev-vdW-DF2": 0.58, "RPBE": -0.01, "ωB97M-V": 0.79}, {"member": "THF", "note": "[Zn's share of the crystal] + THF → ZnCl₂(THF).", "r²SCAN+rVV10": 0.75, "HSE06-D3(BJ)": 0.83, "rev-vdW-DF2": 0.61, "RPBE": 0.08, "ωB97M-V": 0.73}, {"member": "TMEDA", "note": "[Zn's share of the crystal] + TMEDA → ZnCl₂(TMEDA).", "r²SCAN+rVV10": -0.37, "HSE06-D3(BJ)": -0.23, "rev-vdW-DF2": -0.38, "RPBE": -0.58, "ωB97M-V": -0.37}, {"member": "en", "note": "[Zn's share of the crystal] + en → ZnCl₂(en).", "r²SCAN+rVV10": -0.19, "HSE06-D3(BJ)": -0.08, "rev-vdW-DF2": -0.23, "RPBE": -0.65, "ωB97M-V": -0.16}, {"member": "py", "note": "[Zn's share of the crystal] + pyridine → ZnCl₂(py).", "r²SCAN+rVV10": 0.41, "HSE06-D3(BJ)": 0.47, "rev-vdW-DF2": 0.27, "RPBE": -0.28, "ωB97M-V": 0.41}], "agreement": {"margin": 0.03, "all methods but RPBE": {"on_each_member's_sign": {"agree": 11, "disagree": 0}, "on_each_pair's_order": {"agree": 50, "disagree": 2, "too_close_to_tell": 3}}, "all methods": {"on_each_member's_sign": {"agree": 5, "disagree": 5, "too_close_to_tell": 1}, "on_each_pair's_order": {"agree": 47, "disagree": 4, "too_close_to_tell": 4}}, "HSE06-D3(BJ) against r²SCAN+rVV10": {"on_each_member's_sign": {"agree": 11, "disagree": 0}, "on_each_pair's_order": {"agree": 52, "disagree": 0, "too_close_to_tell": 3}, "mean_difference": 0.0709, "mean_absolute_difference_as_percent_of_the_mean_size": 12.0, "mean_absolute_difference_in_changes_between_members_as_percent_of_their_mean_size": 6.9}, "rev-vdW-DF2 against r²SCAN+rVV10": {"on_each_member's_sign": {"agree": 11, "disagree": 0}, "on_each_pair's_order": {"agree": 52, "disagree": 0, "too_close_to_tell": 3}, "mean_difference": -0.119, "mean_absolute_difference_as_percent_of_the_mean_size": 20.2, "mean_absolute_difference_in_changes_between_members_as_percent_of_their_mean_size": 11.2}, "ωB97M-V against r²SCAN+rVV10": {"on_each_member's_sign": {"agree": 11, "disagree": 0}, "on_each_pair's_order": {"agree": 50, "disagree": 0, "too_close_to_tell": 5}, "mean_difference": 0.03, "mean_absolute_difference_as_percent_of_the_mean_size": 5.7, "mean_absolute_difference_in_changes_between_members_as_percent_of_their_mean_size": 8.0}, "RPBE against r²SCAN+rVV10": {"on_each_member's_sign": {"agree": 5, "disagree": 5, "too_close_to_tell": 1}, "on_each_pair's_order": {"agree": 49, "disagree": 2, "too_close_to_tell": 4}, "mean_difference": -0.663, "mean_absolute_difference_as_percent_of_the_mean_size": 112.3, "mean_absolute_difference_in_changes_between_members_as_percent_of_their_mean_size": 38.8}}}]}